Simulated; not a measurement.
{"formula": "Ra2N2I", "space_group": "C2/c", "property": "Bader charges", "method": {"name": "r²SCAN+rVV10, with Bader's analysis of the density", "program": "our DFT code", "known_error": "In our tests on over 100 crystals, our DFT code's and VASP's mean charges of an element differed by 0.01 e in the median, and by about 0.3 e at most, in perchlorates, where our DFT code's match a calculation with all the electrons."}, "notes": ["A Bader charge is not an oxidation state: in a salt it's usually smaller, and in an alloy it also counts how the atoms share the space.", "Our own script averages the atoms' charges, and gives any maximum of the density on a bond between two like atoms of a non-metal or metalloid to those atoms.", "Electrons between the atoms, as in an electride, count as an atom's unless the density has a maximum there.", "The values leave out spin–orbit coupling.", "The remaining notes are on the crystal's structure and ground state.", "Nearly all the compounds of Ra from which the hull is built are copies of like elements' compounds, so a missing competing phase is likelier than usual."], "caution": "The crystal's structure or ground state is in some doubt; see the notes after the results.", "structure": {"cell": {"a": 17.251, "b": 4.534, "c": 7.51, "beta": 100.47}, "sites": [["Ra", "8f", 0.1553, 0.2057, 0.1548], ["N", "8f", 0.2288, 0.3559, 0.524], ["I", "4e", 0, 0.7089, 0.25]], "relaxed_in": "r²SCAN+rVV10", "starting_structure": "a guess, made by putting other elements into another crystal's structure, with its cell estimated from like compounds, by learned potentials and a fit to DFT's volumes"}, "values": {"mean_charges_e": {"Ra": 1.37, "N": -0.96, "I": -0.82}, "mean_basin_volumes_Å3": {"Ra": 31.6, "N": 16.2, "I": 48.9}}, "ground_state": {"method": "r²SCAN+rVV10", "program": "our DFT code", "energy_above_hull_meV_per_atom": 0, "magnetic_order": "antiferromagnetic"}, "notes_on_the_results": {"notes": ["The remaining notes are on the crystal's structure and ground state.", "Only some starts reach its moments, and DFT often gives such a metal moments that the real one lacks, so this one's may not be real.", "In its magnetic order, a distortion strains the crystal by up to 0.3%, which is averaged out in the structure that is given."]}, "run_times": {"this_property": ["Our DFT code, r²SCAN+rVV10 single point with Bader charges (20 atoms, 192 k-points, spin-polarised): 4.4 min on 16 vCPUs (Intel Xeon)."]}}